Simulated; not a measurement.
{"material": "R-3m RbTmO₂(10-14) on Cc Cu₂GeS₃(010)", "family": "junctions of semiconductors and insulators", "design": {"substrate": "Cu2GeS3", "film": "RbTmO2", "fit": 1}, "method": "One abrupt interface between two stoichiometric slabs in vacuum, at 0 K, with the film strained to the substrate. Indices are on the axes of each space group's standard setting. Each crystal was relaxed beforehand in r²SCAN+rVV10 in VASP. The learned potential PET-MAD ranked its faces and endings, and with D3 chose the arrangement, and but for magnetic metals and some other magnets set the film's thinning and inner displacements and each slab's far face, which DFT holds as they are. r²SCAN+rVV10 in our DFT code (PAW, 480 eV, dipole correction) relaxed up to 6 Å on each side of the interface, and the same atoms of each slab alone, for up to three pairs of endings. The values are those of the pair with the highest work of separation less the cost of its two cuts, which is the potential's less what the bare slabs gain in DFT. Band edges are those of the unstrained bulk crystals in HSE06, plus any spin–orbit shift from r²SCAN in VASP, lined up by the atoms' potentials in each slab's middle, and followed to the interface along any field there.", "check_against_measurements": {"summary": "The valence offsets were compared with published measurements on 103 pairs, whatever face was measured, and the conduction offsets on 40, many of them derived from measured gaps. They were 0.91 and 0.93 eV off (root mean square). Half of the valence offsets were within 0.38 eV, but 19 missed by over 1 eV, and the worst by 3.9 eV. Sorted afterwards, those with a face that is said to be made neutral by a partly filled plane, or with a warning of a field, did no better than predicting no change, and those with a gap of over 6 eV were about 1.2 eV off. The work and the dipole are unchecked. About a fifth of the library was added after this comparison: most of its magnets, ordered alloys and semimetals, every crystal of over 24 atoms, and those with Pr, Nd or a noble gas.", "properties": {"valence offset": {"bar": "missed, with a mean error in a change of 0.92 eV, against a bar of 0.35 and 1.76 for predicting no change", "least_change_taken_as_resolved": "0.95 eV"}, "conduction offset": {"bar": "missed, with a mean error in a change of 0.70 eV, against a bar of 0.35 and 1.42 for predicting no change", "least_change_taken_as_resolved": "0.95 eV"}}}, "known_limit": "Where our DFT code holds a lanthanide's 4f shell in the core, it uses pslibrary's PAW files with an added f projector. That projector was set by agreement with VASP, so a repeat in VASP isn't wholly independent. Our DFT code often warns that a k-mesh, which is shifted off Γ, lacks the crystal's symmetry. For 107 bulk crystals with that warning, the HSE06 gaps were within 0.1 eV of VASP's. Its effect on the slabs is untested.", "warnings": ["The 4f electrons of Tm are held in the core, as for a trivalent atom, by pslibrary's PAW files with an added f projector that was set by agreement with VASP.", "Nothing tests how far the two crystals would react in time, or whether this interface could be grown. Other faces, endings or oxygen contents can give very different values."], "substrate": {"formula": "Cu2GeS3", "space_group": "Cc", "lattice_lengths_A": [6.401, 11.17, 6.419], "face": "(010)", "cells_in_the_ending": 1, "outer_planes_before_relaxing": "CuGeS₂, Cu₂S₂ at 1.9 Å", "on_the_relaxed_bare_face": "each element's outermost atom lies at a depth of 0.0 Å for S, 0.7 Å for Ge and 0.8 Å for Cu", "hse06_gap_eV": 1.23, "r2scan_rvv10_gap_without_spin_orbit_coupling_eV": 0.46, "spin_orbit_coupling_included": true, "bare_ionisation_energy_eV": 5.76, "bare_electron_affinity_eV": 4.53}, "film": {"formula": "RbTmO2", "space_group": "R-3m", "lattice_lengths_A": [3.403, 3.403, 19.381], "face": "(10-14)", "cells_in_the_ending": 1, "outer_planes_before_relaxing": "RbTmO, O at 0.5 Å, RbTmO at 2.7 Å", "on_the_relaxed_bare_face": "each element's outermost atom lies at a depth of 0.0 Å for Rb, 0.3 Å for O and 0.6 Å for Tm", "note": "The lattice lengths are the unstrained crystal's, and the bare levels the strained film's.", "hse06_gap_eV": 5.12, "r2scan_rvv10_gap_without_spin_orbit_coupling_eV": 4.12, "spin_orbit_coupling_included": true, "bare_ionisation_energy_eV": 4.71, "bare_electron_affinity_eV": -0.41}, "fit": "3 cells of RbTmO₂(10-14) on 2 of Cu₂GeS₃(010), with [20-2-1] along [101], in 77.7 Å² and 192 atoms; the film is strained by +2.3% and −1.6% in the plane and +0.3% along its normal", "values": {"valence_offset_eV": -1.35, "conduction_offset_eV": 2.53, "work_of_separation_J_per_m2": 0.83, "shortest_distance_across_A": 1.78, "interface_dipole_eV": -2.41, "alignment": "straddling (type I), with the lower conduction edge in Cu₂GeS₃ and the higher valence edge in Cu₂GeS₃"}, "standard_errors": {}, "definitions": {"valence_offset_eV": "The film's valence edge less the substrate's.", "conduction_offset_eV": "The film's conduction edge less the substrate's.", "work_of_separation_J_per_m2": "The energy to part the interface into two relaxed slabs, with the film still strained.", "shortest_distance_across_A": "The shortest distance between an atom of the substrate and one of the film.", "interface_dipole_eV": "How far joining raises the film's levels against the substrate's, from where a common vacuum level puts them."}, "search": ["the learned potential PET-MAD, with D3's dispersion, relaxed 32 placings, and has a work of separation of 0.87 J/m² for this one", "Cu₂GeS₃ ends, before relaxing and in one cell of its face, in CuGeS₂, Cu₂S₂ at 1.9 Å", "RbTmO₂ ends, before relaxing and in one cell of its face, in RbTmO, O at 0.5 Å, RbTmO at 2.7 Å", "the potential has no spin, and was given Y in place of Tm"], "other_endings": [], "bonding": "shortest distance across 1.78 Å (O–Ge, the film's atom first); contacts within 1.17 times their covalent radii and 0.7 Å of both atoms' shortest: O–Ge 1.3 per nm² at 1.78 Å, Tm–S 3.9 per nm² at 2.92–3.28 Å, Rb–S 3.9 per nm² at 3.02–3.19 Å, Rb–Ge 1.3 per nm² at 3.84 Å", "structure": {"cell_A": [[-4.305, 6.067, 0.0], [-8.496, -6.067, 0.0], [0.0, 0.0, 56.0]], "symbols": "S S Cu Ge S Cu Cu S Ge Cu S S S S Cu Ge S Cu Cu S Ge Cu S S S S Cu Ge S Cu Cu S Ge Cu S S S S Cu Ge S Cu Cu S Ge Cu S S S S Cu Ge S Cu Cu S Ge Cu S S S S Cu Ge S Cu Cu S Ge Cu S S S S Cu Ge S Cu Cu S Ge Cu S S S S Cu Ge S Cu Cu S Ge Cu S S O Rb Tm O O Rb Tm O O Rb Tm O O Rb Tm O O Rb Tm O O Rb Tm O O Rb Tm O O Rb Tm O O Rb Tm O O Rb Tm O O Rb Tm O O Rb Tm O O Rb Tm O O Rb Tm O O Rb Tm O O Rb Tm O O Rb Tm O O Rb Tm O O Rb Tm O O Rb Tm O O Rb Tm O O Rb Tm O O Rb Tm O O Rb Tm O", "substrate_atoms": 96, "positions_from_the_learned_potential_A": [[-10.55, -0.78, 6.93], [-8.42, -3.73, 7.03], [-12.37, 0.24, 7.72], [-10.28, -2.81, 7.61], [-3.15, 2.24, 8.98], [-9.63, -0.06, 8.92], [-5.32, 2.99, 9.0], [-7.44, -0.78, 9.07], [-4.22, 5.94, 10.85], [-10.64, -3.03, 10.88], [-10.6, -0.74, 10.88], [-8.49, -3.85, 10.9], [-7.45, -0.81, 12.75], [-3.15, 2.28, 12.77], [-9.6, -0.0, 12.78], [-5.26, 2.92, 12.81], [-8.47, -3.8, 14.59], [-12.77, -0.0, 14.6], [-10.62, -3.04, 14.65], [-10.63, -0.77, 14.65], [-9.51, -0.12, 16.44], [-5.35, 3.03, 16.47], [-7.4, -0.76, 16.47], [-3.2, 2.22, 16.49], [-10.65, -0.81, 18.34], [-8.45, -3.79, 18.36], [-4.3, 6.07, 18.36], [-10.56, -3.15, 18.39], [-3.18, 2.26, 20.18], [-9.57, -0.0, 20.18], [-5.32, 3.03, 20.23], [-7.43, -0.77, 20.24], [-12.71, -0.12, 22.02], [-2.15, 3.03, 22.05], [-10.6, -0.76, 22.06], [-8.5, -3.84, 22.08], [-7.41, -0.82, 23.92], [-3.19, 2.22, 23.89], [-9.58, -0.01, 24.01], [-5.27, 2.92, 23.97], [-8.5, -3.83, 25.71], [-4.33, 6.03, 25.78], [-2.15, 2.95, 25.75], [-10.72, -0.84, 25.83], [-9.18, 0.45, 26.71], [-4.98, 3.21, 27.15], [-7.44, -0.62, 27.52], [-3.08, 2.18, 27.65], [-4.15, -0.78, 6.93], [-6.32, 2.34, 7.03], [-5.97, 0.24, 7.72], [-8.18, 3.26, 7.61], [-9.55, 2.24, 8.98], [-3.23, -0.06, 8.92], [-7.41, -3.08, 9.0], [-5.34, 5.29, 9.07], [-6.32, -0.13, 10.85], [-4.24, -3.03, 10.88], [-4.2, -0.74, 10.88], [-6.39, 2.22, 10.9], [-5.35, 5.26, 12.75], [-9.55, 2.28, 12.77], [-3.2, -0.0, 12.78], [-7.36, -3.15, 12.81], [-6.38, 2.26, 14.59], [-6.37, -0.0, 14.6], [-8.52, 3.03, 14.65], [-4.22, -0.77, 14.65], [-3.11, -0.12, 16.44], [-7.45, -3.03, 16.47], [-5.3, 5.31, 16.47], [-9.6, 2.22, 16.49], [-4.25, -0.81, 18.34], [-6.35, 2.28, 18.36], [-6.4, -0.0, 18.36], [-8.46, 2.92, 18.39], [-9.58, 2.26, 20.18], [-3.17, -0.0, 20.18], [-7.42, -3.04, 20.23], [-5.33, 5.3, 20.24], [-6.31, -0.12, 22.02], [-8.55, 3.03, 22.05], [-4.2, -0.76, 22.06], [-6.4, 2.22, 22.08], [-5.39, 5.25, 23.92], [-9.56, 2.3, 23.92], [-3.31, -0.06, 24.08], [-7.37, -3.16, 23.95], [-6.37, 2.18, 25.74], [-6.1, -0.1, 25.7], [-8.62, 2.78, 25.99], [-4.08, -0.96, 26.03], [-3.05, -0.04, 27.85], [-7.11, -2.76, 27.09], [-5.21, 5.33, 27.77], [-5.43, -3.85, 28.01], [-2.87, 2.07, 48.74], [-2.95, -0.81, 49.07], [-5.08, 2.18, 48.45], [-7.4, 2.43, 48.33], [-5.17, 2.3, 46.28], [-2.42, 1.43, 46.06], [-4.64, 4.55, 46.05], [-2.58, -1.36, 45.74], [-4.62, 4.56, 43.7], [-4.75, 1.69, 43.44], [-2.6, -1.35, 43.43], [-4.89, -1.19, 43.17], [-2.61, -1.28, 41.18], [-4.21, 3.93, 40.91], [-2.06, 0.89, 40.91], [-4.34, 1.05, 40.64], [-2.06, 0.96, 38.65], [-6.5, 4.15, 38.38], [-4.35, 1.11, 38.38], [-6.63, 1.27, 38.12], [-4.35, 1.17, 36.13], [-1.65, 0.32, 35.86], [-3.8, 3.35, 35.86], [-6.09, 3.51, 35.59], [-3.83, 3.35, 33.55], [-4.01, 0.55, 33.15], [-6.1, 3.54, 33.23], [-4.06, -2.3, 32.91], [-6.14, 3.61, 30.99], [-3.39, 2.82, 30.59], [-1.09, -0.29, 30.67], [-3.49, -0.38, 29.55], [-5.7, 0.05, 48.74], [-5.78, -2.84, 49.07], [-7.91, 0.15, 48.45], [-10.23, 0.41, 48.33], [-8.0, 0.27, 46.28], [-5.25, -0.6, 46.06], [-7.47, 2.53, 46.05], [-5.41, -3.39, 45.74], [-7.45, 2.54, 43.7], [-7.58, -0.33, 43.44], [-5.43, -3.37, 43.43], [-7.72, -3.21, 43.17], [-5.44, -3.31, 41.18], [-7.04, 1.91, 40.91], [-4.89, -1.13, 40.91], [-7.17, -0.97, 40.64], [-4.89, -1.07, 38.65], [-9.33, 2.12, 38.38], [-7.18, -0.91, 38.38], [-9.46, -0.76, 38.12], [-7.18, -0.85, 36.13], [-4.48, -1.7, 35.86], [-6.63, 1.33, 35.86], [-8.92, 1.49, 35.59], [-6.64, 1.35, 33.57], [-6.81, -1.47, 33.18], [-8.89, 1.48, 33.25], [-6.88, -4.36, 33.0], [-8.91, 1.51, 31.02], [-6.21, 0.8, 30.0], [-4.12, -2.45, 30.68], [-6.29, -2.14, 30.64], [-8.54, -1.98, 48.74], [-8.61, -4.86, 49.07], [-10.75, -1.87, 48.45], [-4.57, 4.45, 48.33], [-10.83, -1.75, 46.28], [-8.08, -2.62, 46.06], [-10.3, 0.51, 46.05], [-8.24, -5.41, 45.74], [-10.29, 0.52, 43.7], [-10.42, -2.36, 43.44], [-8.27, -5.39, 43.43], [-2.05, 0.83, 43.17], [-8.27, -5.33, 41.18], [-9.87, -0.12, 40.91], [-7.72, -3.15, 40.91], [-10.01, -3.0, 40.64], [-7.73, -3.09, 38.65], [-12.16, 0.1, 38.38], [-10.01, -2.94, 38.38], [-3.8, 3.29, 38.12], [-10.01, -2.87, 36.13], [-7.31, -3.73, 35.86], [-9.47, -0.69, 35.86], [-11.75, -0.54, 35.59], [-9.5, -0.69, 33.58], [-9.59, -3.49, 33.22], [-11.73, -0.52, 33.27], [-1.25, -0.3, 32.92], [-11.75, -0.48, 30.99], [-9.15, -1.33, 30.08], [-6.94, -4.26, 30.77], [-9.14, -4.22, 30.63]], "relaxed_positions_A": [[-10.55, -0.78, 6.93], [-8.42, -3.73, 7.03], [-12.37, 0.24, 7.72], [-10.28, -2.81, 7.61], [-3.15, 2.24, 8.98], [-9.63, -0.06, 8.92], [-5.32, 2.99, 9.0], [-7.44, -0.78, 9.07], [-4.22, 5.94, 10.85], [-10.64, -3.03, 10.88], [-10.6, -0.74, 10.88], [-8.49, -3.85, 10.9], [-7.45, -0.81, 12.75], [-3.15, 2.28, 12.77], [-9.6, -0.0, 12.78], [-5.26, 2.92, 12.81], [-8.47, -3.8, 14.59], [-12.77, -0.0, 14.6], [-10.62, -3.04, 14.65], [-10.63, -0.77, 14.65], [-9.51, -0.12, 16.44], [-5.35, 3.03, 16.47], [-7.4, -0.76, 16.47], [-3.2, 2.22, 16.49], [-10.65, -0.81, 18.34], [-8.45, -3.79, 18.36], [-4.3, 6.07, 18.36], [-10.56, -3.15, 18.39], [-3.18, 2.26, 20.18], [-9.57, -0.0, 20.18], [-5.32, 3.03, 20.23], [-7.43, -0.77, 20.24], [-12.71, -0.12, 22.02], [-2.15, 3.03, 22.05], [-10.6, -0.76, 22.06], [-8.5, -3.84, 22.08], [-7.41, -0.83, 23.93], [-3.18, 2.22, 23.9], [-9.57, -0.01, 23.99], [-5.27, 2.92, 23.97], [-8.5, -3.82, 25.72], [-4.32, 6.04, 25.83], [-2.15, 2.95, 25.78], [-10.69, -0.83, 25.81], [-9.21, 0.46, 26.78], [-4.96, 3.22, 27.15], [-7.45, -0.61, 27.57], [-3.07, 2.17, 27.68], [-4.15, -0.78, 6.93], [-6.32, 2.34, 7.03], [-5.97, 0.24, 7.72], [-8.18, 3.26, 7.61], [-9.55, 2.24, 8.98], [-3.23, -0.06, 8.92], [-7.41, -3.08, 9.0], [-5.34, 5.29, 9.07], [-6.32, -0.13, 10.85], [-4.24, -3.03, 10.88], [-4.2, -0.74, 10.88], [-6.39, 2.22, 10.9], [-5.35, 5.26, 12.75], [-9.55, 2.28, 12.77], [-3.2, -0.0, 12.78], [-7.36, -3.15, 12.81], [-6.38, 2.26, 14.59], [-6.37, -0.0, 14.6], [-8.52, 3.03, 14.65], [-4.22, -0.77, 14.65], [-3.11, -0.12, 16.44], [-7.45, -3.03, 16.47], [-5.3, 5.31, 16.47], [-9.6, 2.22, 16.49], [-4.25, -0.81, 18.34], [-6.35, 2.28, 18.36], [-6.4, -0.0, 18.36], [-8.46, 2.92, 18.39], [-9.58, 2.26, 20.18], [-3.17, -0.0, 20.18], [-7.42, -3.04, 20.23], [-5.33, 5.3, 20.24], [-6.31, -0.12, 22.02], [-8.55, 3.03, 22.05], [-4.2, -0.76, 22.06], [-6.4, 2.22, 22.08], [-5.38, 5.25, 23.93], [-9.54, 2.29, 23.94], [-3.27, -0.06, 24.07], [-7.36, -3.17, 23.96], [-6.36, 2.17, 25.76], [-6.12, -0.13, 25.75], [-8.58, 2.81, 26.01], [-4.07, -0.95, 26.03], [-3.03, -0.05, 27.88], [-7.12, -2.74, 27.1], [-5.19, 5.32, 27.8], [-5.39, -3.78, 27.98], [-2.87, 2.1, 48.58], [-2.95, -0.78, 48.91], [-5.09, 2.21, 48.29], [-7.4, 2.47, 48.17], [-5.17, 2.33, 46.12], [-2.42, 1.46, 45.9], [-4.64, 4.59, 45.89], [-2.58, -1.33, 45.59], [-4.63, 4.6, 43.55], [-4.76, 1.72, 43.28], [-2.61, -1.31, 43.28], [-4.89, -1.16, 43.01], [-2.61, -1.25, 41.02], [-4.21, 3.96, 40.75], [-2.06, 0.93, 40.75], [-4.35, 1.08, 40.49], [-2.06, 0.99, 38.5], [-6.5, 4.18, 38.23], [-4.35, 1.14, 38.23], [-6.63, 1.3, 37.96], [-4.35, 1.21, 35.97], [-1.65, 0.35, 35.7], [-3.81, 3.39, 35.7], [-6.09, 3.54, 35.43], [-3.84, 3.41, 33.45], [-4.0, 0.59, 33.13], [-6.1, 3.57, 33.16], [-4.05, -2.31, 32.85], [-6.15, 3.65, 30.96], [-3.4, 2.85, 30.6], [-1.04, -0.27, 30.68], [-3.52, -0.42, 29.55], [-5.71, 0.08, 48.58], [-5.78, -2.8, 48.91], [-7.92, 0.19, 48.29], [-10.24, 0.44, 48.17], [-8.0, 0.31, 46.12], [-5.25, -0.56, 45.9], [-7.47, 2.57, 45.89], [-5.41, -3.35, 45.59], [-7.46, 2.58, 43.55], [-7.59, -0.3, 43.28], [-5.44, -3.34, 43.28], [-7.72, -3.18, 43.01], [-5.44, -3.27, 41.02], [-7.04, 1.94, 40.75], [-4.89, -1.1, 40.75], [-7.18, -0.94, 40.49], [-4.9, -1.03, 38.5], [-9.33, 2.16, 38.23], [-7.18, -0.88, 38.23], [-9.47, -0.72, 37.96], [-7.18, -0.81, 35.97], [-4.48, -1.67, 35.7], [-6.64, 1.36, 35.7], [-8.92, 1.52, 35.43], [-6.65, 1.4, 33.46], [-6.81, -1.43, 33.12], [-8.89, 1.5, 33.19], [-6.85, -4.37, 32.93], [-8.91, 1.54, 30.99], [-6.22, 0.82, 30.09], [-4.12, -2.45, 30.7], [-6.27, -2.19, 30.61], [-8.54, -1.94, 48.58], [-8.61, -4.82, 48.91], [-10.75, -1.83, 48.29], [-4.57, 4.49, 48.17], [-10.83, -1.71, 46.12], [-8.08, -2.58, 45.9], [-10.31, 0.54, 45.89], [-8.24, -5.37, 45.59], [-10.29, 0.55, 43.55], [-10.42, -2.32, 43.28], [-8.27, -5.36, 43.28], [-2.06, 0.87, 43.01], [-8.27, -5.29, 41.02], [-9.88, -0.08, 40.75], [-7.73, -3.12, 40.75], [-10.01, -2.96, 40.49], [-7.73, -3.05, 38.5], [-12.16, 0.14, 38.23], [-10.01, -2.9, 38.23], [-3.8, 3.32, 37.96], [-10.02, -2.84, 35.97], [-7.31, -3.69, 35.7], [-9.47, -0.66, 35.7], [-11.75, -0.5, 35.43], [-9.51, -0.64, 33.47], [-9.59, -3.47, 33.17], [-11.72, -0.49, 33.21], [-1.22, -0.3, 32.86], [-11.75, -0.46, 30.97], [-9.12, -1.32, 30.18], [-6.91, -4.27, 30.79], [-9.09, -4.24, 30.62]], "largest_force_eV_per_A": 0.033}, "notes_on_the_results": {"warnings": ["In the slab of RbTmO₂, the elements' potentials have shifted from the bulk's by amounts that differ by 0.35 eV, and their mean places its edges."]}, "run_times": ["structure search with the learned potential PET-MAD and D3 (192 atoms): 281 s on 16 vCPUs (AMD EPYC).", "r²SCAN+rVV10 potentials and edges of a bulk crystal in our DFT code, 2 runs (4 to 12 atoms): 5 to 20 s each on 16 vCPUs (AMD EPYC).", "HSE06 band edges of a bulk crystal in our DFT code (12 atoms): 51 s on 16 vCPUs (AMD EPYC).", "HSE06 band edges of a bulk crystal in our DFT code (4 atoms): 40 s on 16 vCPUs (AMD EPYC).", "r²SCAN+rVV10 relaxation of a slab in our DFT code, 3 runs (96 to 192 atoms): 81 to 1,277 s each on 16 vCPUs (AMD EPYC, Intel Xeon).", "r²SCAN+rVV10 single point of a slab in our DFT code, 3 runs (96 to 192 atoms): 45 to 727 s each on 16 vCPUs (AMD EPYC, Intel Xeon)."]}